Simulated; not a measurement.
{"series": "The 180° wall on (010), with the tetragonal pattern reversed and the polar layers in register, which is locally Pbca, moving so that each oxygen stays within its own tetrahedron of cations, in HfO₂ alloyed with Si, in arrangement 1", "what_changes": "the share of its Hf that is replaced", "about": "These values are gathered from the members' own records, and the series may have further members that aren't given here. A pair of members is compared in the methods that have both. The methods disagree on it if two put it in opposite orders, each by more than any stated margin, and it's otherwise too close to tell if one is within that margin. Signs are counted likewise. A percentage is null where the mean size is within the margin. Agreement between methods doesn't show that they're right.", "quantities": [{"quantity": "the wall's energy, in mJ/m²", "methods_and_checks": ["Plane-wave PAW DFT at 0 K in the DFT code. The structures are r²SCAN+rVV10's, and the other methods are single points on those, scaled to their own lattices. No directly measured wall energy was found to check these against."], "members": [{"member": "1.8%", "r²SCAN+rVV10": -37.0, "r²SCAN": -21.0, "PBEsol": -27.0, "LDA": -39.0, "HSE06": -11.0}, {"member": "3.6%", "r²SCAN+rVV10": -18.0, "r²SCAN": -3.0, "PBEsol": -18.0, "LDA": -31.0, "HSE06": 4.0}], "agreement": {"margin": 10.0, "all methods": {"on_each_member's_sign": {"agree": 1, "disagree": 0, "too_close_to_tell": 1}, "on_each_pair's_order": {"agree": 0, "disagree": 0, "too_close_to_tell": 1}}, "r²SCAN against r²SCAN+rVV10": {"on_each_member's_sign": {"agree": 1, "disagree": 0, "too_close_to_tell": 1}, "on_each_pair's_order": {"agree": 1, "disagree": 0}, "mean_difference": 15.5, "mean_absolute_difference_as_percent_of_the_mean_size": 56.4, "mean_absolute_difference_in_changes_between_members_as_percent_of_their_mean_size": 5.3}, "PBEsol against r²SCAN+rVV10": {"on_each_member's_sign": {"agree": 2, "disagree": 0}, "on_each_pair's_order": {"agree": 0, "disagree": 0, "too_close_to_tell": 1}, "mean_difference": 5.0, "mean_absolute_difference_as_percent_of_the_mean_size": 18.2, "mean_absolute_difference_in_changes_between_members_as_percent_of_their_mean_size": 52.6}, "LDA against r²SCAN+rVV10": {"on_each_member's_sign": {"agree": 2, "disagree": 0}, "on_each_pair's_order": {"agree": 0, "disagree": 0, "too_close_to_tell": 1}, "mean_difference": -7.5, "mean_absolute_difference_as_percent_of_the_mean_size": 27.3, "mean_absolute_difference_in_changes_between_members_as_percent_of_their_mean_size": 57.9}, "HSE06 against r²SCAN+rVV10": {"on_each_member's_sign": {"agree": 1, "disagree": 0, "too_close_to_tell": 1}, "on_each_pair's_order": {"agree": 1, "disagree": 0}, "mean_difference": 24.0, "mean_absolute_difference_as_percent_of_the_mean_size": 87.3, "mean_absolute_difference_in_changes_between_members_as_percent_of_their_mean_size": 21.1}}}, {"quantity": "the mean barrier to one step of the wall, in mJ/m²", "methods_and_checks": ["Plane-wave PAW DFT at 0 K in the DFT code. The structures are r²SCAN+rVV10's, and the other methods are single points on those, scaled to their own lattices. These barriers are for a periodic cell, and none has been checked against a measurement. In AlN eight defects' effects on one changed by 100% of their mean size, on average, in a cell of twice the area."], "members": [{"member": "1.8%", "r²SCAN+rVV10": 544.0, "r²SCAN": 519.0, "PBEsol": 489.0, "LDA": 512.0, "HSE06": 481.0}, {"member": "3.6%", "r²SCAN+rVV10": 521.0, "r²SCAN": 491.0, "PBEsol": 461.0, "LDA": 489.0, "HSE06": 451.0}], "agreement": {"margin": 10.0, "all methods": {"on_each_member's_sign": {"agree": 2, "disagree": 0}, "on_each_pair's_order": {"agree": 1, "disagree": 0}}, "r²SCAN against r²SCAN+rVV10": {"on_each_member's_sign": {"agree": 2, "disagree": 0}, "on_each_pair's_order": {"agree": 1, "disagree": 0}, "mean_difference": -27.5, "mean_absolute_difference_as_percent_of_the_mean_size": 5.2, "mean_absolute_difference_in_changes_between_members_as_percent_of_their_mean_size": 21.7}, "PBEsol against r²SCAN+rVV10": {"on_each_member's_sign": {"agree": 2, "disagree": 0}, "on_each_pair's_order": {"agree": 1, "disagree": 0}, "mean_difference": -57.5, "mean_absolute_difference_as_percent_of_the_mean_size": 10.8, "mean_absolute_difference_in_changes_between_members_as_percent_of_their_mean_size": 21.7}, "LDA against r²SCAN+rVV10": {"on_each_member's_sign": {"agree": 2, "disagree": 0}, "on_each_pair's_order": {"agree": 1, "disagree": 0}, "mean_difference": -32.0, "mean_absolute_difference_as_percent_of_the_mean_size": 6.0, "mean_absolute_difference_in_changes_between_members_as_percent_of_their_mean_size": 0.0}, "HSE06 against r²SCAN+rVV10": {"on_each_member's_sign": {"agree": 2, "disagree": 0}, "on_each_pair's_order": {"agree": 1, "disagree": 0}, "mean_difference": -66.5, "mean_absolute_difference_as_percent_of_the_mean_size": 12.5, "mean_absolute_difference_in_changes_between_members_as_percent_of_their_mean_size": 30.4}}}]}